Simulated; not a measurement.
{"material": "Cmcm TiSi₂(021) on F-43m GaP(110)", "family": "metals on semiconductors and insulators", "design": {"substrate": "GaP", "film": "TiSi2 Cmcm", "fit": 1}, "method": "One abrupt interface between two stoichiometric slabs in vacuum, at 0 K, with the film strained to the substrate. Indices are on the axes of each space group's standard setting. Each crystal was relaxed beforehand in r²SCAN+rVV10 in VASP. The learned potential PET-MAD ranked its faces and endings, and with D3 chose the arrangement, and but for magnetic metals and some other magnets set the film's thinning and inner displacements and each slab's far face, which DFT holds as they are. r²SCAN+rVV10 in our DFT code (PAW, 480 eV, dipole correction) relaxed up to 6 Å on each side of the interface, and the same atoms of each slab alone, for up to three pairs of endings. The values are those of the pair with the highest work of separation less the cost of its two cuts, which is the potential's less what the bare slabs gain in DFT. Band edges are those of the unstrained bulk crystals in HSE06, plus any spin–orbit shift from r²SCAN in VASP, lined up by the atoms' potentials in each slab's middle, and followed to the interface along any field there.", "check_against_measurements": {"summary": "The barriers were compared with published measurements on 249 pairs, whatever face was measured and with a pair's two barriers related by its measured gap, and were 0.45 eV off for electrons and 0.53 for holes (root mean square), with the largest misses on wide gaps. Their differences between two substrates under one metal beat predicting none, though for electrons only narrowly without the gaps of over 5 eV, but those between two metals on one substrate didn't: they were 0.44 eV off against 0.38, though 70% of those measured at 0.2 eV or more had the right sign. The works were compared with those of 62 pairs, mostly from liquid drops on ceramics or glass and then raised by 28% (the median by which the solid metals' calculated surface energies exceed their liquids' measured surface tensions), and were 0.76 J/m² too high on average, most of all on nitrides, SiC and diamond, and their differences were worse than predicting none (1.04 against 0.54 J/m²). The dipole is unchecked. Where two metals' barriers were calculated to differ by 0.65 eV or more, the measured difference was typically a third of that, so a ranking of metals is the calculation's, and may not hold in real contacts. The 25 electron barriers that were calculated at 0.6 eV or less, with 1.5 eV or more for holes, were 0.5 eV too low on average. About a fifth of the library was added after this comparison: most of its magnets, ordered alloys and semimetals, every crystal of over 24 atoms, and those with Pr, Nd or a noble gas. Eleven electron barriers with those metals, seven of them Cr's, were then 0.77 eV off, or 0.43 without Cr on BN, which was 2.2 eV too low. Three more were stopped unfinished.", "properties": {"electron barrier": {"bar": "missed, with an error in a change of substrate of 0.63 eV, against a bar of 0.40 and 1.31 for predicting no change", "least_change_taken_as_resolved": "0.65 eV"}, "hole barrier": {"bar": "missed, with an error in a change of substrate of 0.80 eV, against a bar of 0.40 and 1.71 for predicting no change", "least_change_taken_as_resolved": "0.8 eV"}}, "failed": {"a barrier's change between two metals on one substrate": "an error of 0.44 eV, against a bar of 0.40 and 0.38 for predicting no change", "work of separation": "an error in a change of 1.04 J/m², against a bar of 0.45 and 0.54 for predicting no change"}}, "known_limit": "Against measurements of liquid metals on crystals with a gap, this method's works of separation did worse than predicting no change. They are those of ideal, clean faces, and can be many times the measured ones, above all on diamond, SiC and nitrides. Our DFT code often warns that a k-mesh, which is shifted off Γ, lacks the crystal's symmetry. For 107 bulk crystals with that warning, the HSE06 gaps were within 0.1 eV of VASP's. Its effect on the slabs is untested.", "warnings": ["Nothing tests how far the two crystals would react in time, or whether this interface could be grown. Other faces, endings or oxygen contents can give very different values."], "substrate": {"formula": "GaP", "space_group": "F-43m", "lattice_lengths_A": [5.434, 5.434, 5.434], "face": "(110)", "cells_in_the_ending": 1, "outer_planes_before_relaxing": "GaP, GaP at 1.9 Å", "on_the_relaxed_bare_face": "each element's outermost atom lies at a depth of 0.0 Å for P and 0.6 Å for Ga", "hse06_gap_eV": 2.21, "r2scan_rvv10_gap_without_spin_orbit_coupling_eV": 1.79, "spin_orbit_coupling_included": true, "bare_ionisation_energy_eV": 5.75, "bare_electron_affinity_eV": 3.53}, "film": {"formula": "TiSi2", "space_group": "Cmcm", "lattice_lengths_A": [3.522, 13.501, 3.563], "face": "(021)", "cells_in_the_ending": 1, "outer_planes_before_relaxing": "Si, Si at 0.4 Å, Ti₂ at 1.2 Å, Si at 1.9 Å", "on_the_relaxed_bare_face": "each element's outermost atom lies at a depth of 0.0 Å for Si and 1.0 Å for Ti", "note": "The lattice lengths are the unstrained crystal's, and the bare levels the strained film's.", "bare_work_function_eV": 4.95}, "fit": "3 cells of TiSi₂(021) on 4 of GaP(110), with [3-12] along [1-1-1], in 83.5 Å² and 152 atoms; the film is strained by +2.9% and +0.7% in the plane and −0.8% along its normal", "values": {"electron_barrier_eV": 1.08, "hole_barrier_eV": 1.13, "work_of_separation_J_per_m2": 1.35, "shortest_distance_across_A": 2.22, "interface_dipole_eV": 0.33}, "standard_errors": {}, "definitions": {"electron_barrier_eV": "The substrate's conduction edge less the Fermi level.", "hole_barrier_eV": "The Fermi level less the substrate's valence edge.", "work_of_separation_J_per_m2": "The energy to part the interface into two relaxed slabs, with the film still strained.", "shortest_distance_across_A": "The shortest distance between an atom of the substrate and one of the film.", "interface_dipole_eV": "How far joining raises the film's levels against the substrate's, from where a common vacuum level puts them."}, "search": ["the learned potential PET-MAD, with D3's dispersion, relaxed 32 placings, and has a work of separation of 1.54 J/m² for this one", "GaP ends, before relaxing and in one cell of its face, in GaP, GaP at 1.9 Å", "TiSi₂ ends, before relaxing and in one cell of its face, in Si, Si at 0.4 Å, Ti₂ at 1.2 Å, Si at 1.9 Å"], "other_endings": [], "bonding": "shortest distance across 2.22 Å (Si–P, the film's atom first); contacts within 1.17 times their covalent radii and 0.7 Å of both atoms' shortest: Si–P 4.8 per nm² at 2.22–2.36 Å, Si–Ga 3.6 per nm² at 2.34–2.55 Å, Ti–P 2.4 per nm² at 2.62–2.74 Å, Ti–Ga 4.8 per nm² at 2.64–2.97 Å", "structure": {"cell_A": [[7.685, 5.434, 0.0], [-7.685, 5.434, 0.0], [0.0, 0.0, 44.8]], "symbols": "Ga P Ga P Ga P Ga P Ga P Ga P Ga P Ga P Ga P Ga P Ga P Ga P Ga P Ga P Ga P Ga P Ga P Ga P Ga P Ga P Ga P Ga P Ga P Ga P Ga P Ga P Ga P Ga P Ga P Ga P Ga P Ga P Ga P Ga P Ga P Ga P Ga P Ga P Ga P Ga P Si Si Ti Ti Si Si Si Si Ti Ti Si Si Si Si Ti Ti Si Si Si Si Ti Ti Si Si Si Si Ti Ti Si Si Si Si Ti Ti Si Si Si Si Ti Ti Si Si Si Si Ti Ti Si Si Si Si Ti Ti Si Si Si Si Ti Ti Si Si Si Si Ti Ti Si Si Si Si Ti Ti Si Si", "substrate_atoms": 80, "positions_from_the_learned_potential_A": [[-1.93, 7.77, 7.74], [-3.85, 6.64, 7.14], [-3.84, 5.44, 9.19], [5.76, 4.08, 9.28], [-1.92, 8.14, 11.2], [-3.84, 6.77, 11.17], [-3.84, 5.43, 13.1], [-1.92, 9.51, 13.1], [-1.92, 8.15, 15.02], [-3.84, 6.79, 15.02], [-3.84, 5.43, 16.95], [-1.92, 9.51, 16.95], [-1.92, 8.15, 18.87], [-3.84, 6.79, 18.87], [-3.83, 5.48, 20.79], [5.74, 4.1, 20.79], [-1.89, 8.25, 22.74], [-3.84, 6.89, 22.71], [-3.72, 5.18, 24.29], [-1.34, 9.21, 24.91], [1.92, 2.34, 7.74], [-0.01, 1.2, 7.14], [-0.0, 0.0, 9.19], [1.92, 4.08, 9.28], [1.92, 2.7, 11.2], [-0.0, 1.34, 11.17], [0.0, 0.0, 13.1], [1.92, 4.08, 13.1], [1.92, 2.72, 15.02], [-0.0, 1.36, 15.02], [0.0, 0.0, 16.95], [1.92, 4.08, 16.95], [1.92, 2.72, 18.87], [-0.0, 1.36, 18.87], [0.02, 10.82, 20.73], [1.9, 4.08, 20.78], [1.86, 2.74, 22.7], [0.06, 1.26, 22.65], [-7.47, 5.54, 24.64], [1.49, 4.33, 24.42], [1.92, 7.77, 7.74], [-0.01, 6.64, 7.14], [-0.0, 5.44, 9.19], [-5.77, 4.08, 9.28], [1.92, 8.14, 11.2], [-0.0, 6.77, 11.17], [0.0, 5.43, 13.1], [1.92, 9.51, 13.1], [1.92, 8.15, 15.02], [-0.0, 6.79, 15.02], [0.0, 5.43, 16.95], [1.92, 9.51, 16.95], [1.92, 8.15, 18.87], [-0.0, 6.79, 18.87], [-0.02, 5.43, 20.79], [-5.73, 4.09, 20.77], [1.95, 8.12, 22.63], [-0.05, 6.85, 22.68], [-0.12, 6.11, 24.91], [2.03, 9.38, 24.64], [-1.93, 2.34, 7.74], [3.84, 6.64, 7.14], [3.84, 5.44, 9.19], [-1.92, 4.08, 9.28], [-1.92, 2.7, 11.2], [3.84, 6.77, 11.17], [3.84, 5.43, 13.1], [-1.92, 4.08, 13.1], [-1.92, 2.72, 15.02], [3.84, 6.79, 15.02], [3.84, 5.43, 16.95], [-1.92, 4.08, 16.95], [-1.92, 2.72, 18.87], [3.84, 6.79, 18.87], [3.82, 5.42, 20.77], [-1.93, 4.07, 20.81], [-1.84, 2.58, 22.63], [3.86, 6.76, 22.69], [3.21, 5.9, 24.77], [-1.84, 3.79, 24.62], [0.15, 0.56, 37.66], [-3.99, 6.0, 37.27], [-1.43, 2.37, 36.62], [1.81, 2.37, 36.39], [-3.26, 7.81, 35.8], [-0.05, 0.56, 35.36], [-5.48, 6.0, 34.59], [-2.39, 2.38, 34.18], [0.19, 2.37, 33.52], [-4.17, 7.81, 33.25], [6.08, 6.0, 32.64], [-6.15, 6.0, 32.27], [-3.9, 5.99, 31.45], [-0.79, 2.37, 31.08], [1.79, 2.38, 30.45], [-2.56, 7.81, 30.18], [0.01, 0.53, 29.56], [-4.55, 5.95, 29.18], [-2.28, 2.43, 28.32], [0.75, 2.38, 28.01], [-4.26, 7.77, 27.51], [6.71, 5.94, 27.16], [-6.09, 6.08, 26.62], [-2.69, 6.24, 26.12], [0.15, 7.81, 37.66], [3.7, 7.81, 37.27], [-1.43, 9.62, 36.62], [-5.88, 4.19, 36.39], [-3.26, 4.19, 35.8], [-0.05, 7.81, 35.36], [2.21, 7.81, 34.59], [5.29, 4.19, 34.18], [0.19, 9.62, 33.52], [-4.17, 4.18, 33.25], [-1.6, 7.81, 32.64], [1.54, 7.81, 32.27], [3.79, 7.81, 31.45], [-0.79, 9.62, 31.08], [1.79, 9.6, 30.45], [-2.56, 4.18, 30.18], [0.02, 7.8, 29.53], [3.16, 7.86, 29.15], [5.37, 4.16, 28.32], [0.85, 9.59, 27.94], [-4.25, 4.23, 27.3], [-0.91, 7.77, 27.04], [1.67, 7.74, 26.31], [-2.57, 2.19, 26.0], [0.15, 4.19, 37.66], [3.7, 4.19, 37.27], [-1.43, 6.0, 36.62], [1.81, 6.0, 36.39], [4.42, 6.0, 35.8], [-0.05, 4.19, 35.36], [2.21, 4.19, 34.59], [-2.39, 6.0, 34.18], [0.19, 6.0, 33.52], [3.51, 6.0, 33.25], [-1.6, 4.19, 32.64], [1.54, 4.19, 32.27], [3.79, 4.18, 31.45], [-0.78, 6.01, 31.09], [1.81, 6.01, 30.45], [5.12, 6.0, 30.16], [0.02, 4.21, 29.56], [3.15, 4.21, 29.19], [-2.3, 5.98, 28.38], [0.86, 5.97, 27.97], [3.46, 6.09, 27.39], [-0.96, 4.24, 27.11], [1.74, 4.07, 26.6], [4.52, 4.11, 26.08]], "relaxed_positions_A": [[-1.93, 7.77, 7.74], [-3.85, 6.64, 7.14], [-3.84, 5.44, 9.19], [5.76, 4.08, 9.28], [-1.92, 8.14, 11.2], [-3.84, 6.77, 11.17], [-3.84, 5.43, 13.1], [-1.92, 9.51, 13.1], [-1.92, 8.15, 15.02], [-3.84, 6.79, 15.02], [-3.84, 5.43, 16.95], [-1.92, 9.51, 16.95], [-1.92, 8.15, 18.87], [-3.84, 6.79, 18.87], [-3.82, 5.47, 20.79], [5.75, 4.09, 20.79], [-1.9, 8.25, 22.76], [-3.84, 6.87, 22.71], [-3.68, 5.16, 24.31], [-1.36, 9.21, 24.94], [1.92, 2.34, 7.74], [-0.01, 1.2, 7.14], [-0.0, 0.0, 9.19], [1.92, 4.08, 9.28], [1.92, 2.7, 11.2], [-0.0, 1.34, 11.17], [0.0, 0.0, 13.1], [1.92, 4.08, 13.1], [1.92, 2.72, 15.02], [0.0, 1.36, 15.02], [0.0, 0.0, 16.95], [1.92, 4.08, 16.95], [1.92, 2.72, 18.87], [0.0, 1.36, 18.87], [0.02, 10.82, 20.74], [1.9, 4.07, 20.78], [1.87, 2.72, 22.71], [0.08, 1.24, 22.66], [-7.46, 5.52, 24.68], [1.55, 4.35, 24.42], [1.92, 7.77, 7.74], [-0.01, 6.64, 7.14], [-0.0, 5.44, 9.19], [-5.77, 4.08, 9.28], [1.92, 8.14, 11.2], [-0.0, 6.77, 11.17], [0.0, 5.43, 13.1], [1.92, 9.51, 13.1], [1.92, 8.15, 15.02], [0.0, 6.79, 15.02], [0.0, 5.43, 16.95], [1.92, 9.51, 16.95], [1.92, 8.15, 18.87], [0.0, 6.79, 18.87], [-0.02, 5.43, 20.8], [-5.73, 4.09, 20.75], [1.92, 8.12, 22.61], [-0.06, 6.84, 22.69], [-0.13, 6.06, 24.96], [2.04, 9.38, 24.6], [-1.93, 2.34, 7.74], [3.84, 6.64, 7.14], [3.84, 5.44, 9.19], [-1.92, 4.08, 9.28], [-1.92, 2.7, 11.2], [3.84, 6.77, 11.17], [3.84, 5.43, 13.1], [-1.92, 4.08, 13.1], [-1.92, 2.72, 15.02], [3.84, 6.79, 15.02], [3.84, 5.43, 16.95], [-1.92, 4.08, 16.95], [-1.92, 2.72, 18.87], [3.84, 6.79, 18.87], [3.82, 5.42, 20.78], [-1.92, 4.06, 20.81], [-1.82, 2.57, 22.64], [3.86, 6.78, 22.68], [3.25, 5.92, 24.79], [-1.83, 3.75, 24.62], [0.11, 0.58, 37.76], [-4.03, 6.01, 37.37], [-1.48, 2.39, 36.72], [1.76, 2.39, 36.5], [-3.31, 7.82, 35.9], [-0.09, 0.58, 35.46], [-5.52, 6.01, 34.69], [-2.44, 2.39, 34.28], [0.14, 2.39, 33.62], [-4.22, 7.82, 33.36], [6.04, 6.02, 32.75], [-6.19, 6.02, 32.38], [-3.94, 6.01, 31.55], [-0.82, 2.39, 31.16], [1.78, 2.39, 30.53], [-2.59, 7.82, 30.25], [-0.0, 0.55, 29.63], [-4.58, 5.96, 29.28], [-2.29, 2.44, 28.39], [0.75, 2.4, 28.03], [-4.28, 7.79, 27.6], [6.7, 5.97, 27.23], [-6.09, 6.09, 26.66], [-2.79, 6.23, 26.2], [0.11, 7.83, 37.76], [3.65, 7.83, 37.37], [-1.48, 9.64, 36.72], [-5.93, 4.2, 36.5], [-3.31, 4.2, 35.9], [-0.09, 7.82, 35.46], [2.16, 7.83, 34.69], [5.25, 4.2, 34.28], [0.14, 9.64, 33.62], [-4.22, 4.2, 33.36], [-1.65, 7.83, 32.75], [1.49, 7.83, 32.38], [3.74, 7.82, 31.55], [-0.83, 9.62, 31.14], [1.77, 9.62, 30.54], [-2.59, 4.19, 30.26], [0.01, 7.82, 29.57], [3.15, 7.86, 29.24], [5.32, 4.17, 28.33], [0.85, 9.58, 27.93], [-4.23, 4.24, 27.45], [-0.91, 7.75, 27.08], [1.7, 7.81, 26.34], [-2.58, 2.25, 26.08], [0.11, 4.2, 37.76], [3.65, 4.2, 37.37], [-1.48, 6.01, 36.72], [1.76, 6.01, 36.5], [4.38, 6.01, 35.9], [-0.09, 4.2, 35.46], [2.16, 4.2, 34.69], [-2.44, 6.02, 34.28], [0.14, 6.01, 33.62], [3.47, 6.01, 33.36], [-1.65, 4.2, 32.75], [1.49, 4.2, 32.38], [3.74, 4.2, 31.55], [-0.81, 6.02, 31.16], [1.8, 6.03, 30.53], [5.1, 6.02, 30.23], [0.0, 4.23, 29.61], [3.14, 4.23, 29.27], [-2.33, 6.0, 28.44], [0.85, 5.99, 28.0], [3.46, 6.11, 27.42], [-0.96, 4.26, 27.17], [1.74, 4.08, 26.63], [4.42, 4.04, 26.06]], "largest_force_eV_per_A": 0.024}, "run_times": ["structure search with the learned potential PET-MAD and D3 (152 atoms): 356 s on 16 vCPUs (AMD EPYC).", "r²SCAN+rVV10 potentials and edges of a bulk crystal in our DFT code (2 atoms): 3 s on 16 vCPUs (AMD EPYC).", "HSE06 band edges of a bulk crystal in our DFT code (2 atoms): 8 s on 16 vCPUs (Intel Xeon).", "r²SCAN+rVV10 relaxation of a slab in our DFT code, 3 runs (72 to 152 atoms): 32 to 258 s each on 16 vCPUs (AMD EPYC, Intel Xeon).", "r²SCAN+rVV10 single point of a slab in our DFT code, 3 runs (72 to 152 atoms): 43 to 214 s each on 16 vCPUs (AMD EPYC, Intel Xeon)."]}